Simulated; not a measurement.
{"series": "The size of Os on a site of Si in crystals with a gap, at the charge -1", "what_changes": "the host", "about": "These values are gathered from the members' own records, and the series may have further members that aren't given here. A pair of members is compared in the methods that have both. The methods disagree on it if two put it in opposite orders, each by more than any stated margin, and it's otherwise too close to tell if one is within that margin. Signs are counted likewise. A percentage is null where the mean size is within the margin. Agreement between methods doesn't show that they're right.", "quantities": [{"quantity": "the relaxation volume with the Fermi level tied to the valence band's edge, in Å³", "methods_and_checks": ["Plane-wave PAW DFT, from supercells' stresses, with each method on its own lattice. Against measurements, and as a share of their mean size, HSE06 missed the volumes of 12 dopants in Si, Ge, GaAs and diamond by 20% on average, the pressure shifts of 16 levels in Si, Ge, GaAs and InP by 19%, and the traceless dipoles of 6 defects in Si and diamond by 26%, with every clear sign right. Most of those levels' shifts are largely the band's own. No other host was checked, and so no oxide or nitride."], "members": [{"member": "4H-SiC", "HSE06": 6.7, "DD-r²SCAN": 7.0, "r²SCAN": 6.8}, {"member": "α-quartz", "note": "This volume may depend on the supercell."}, {"member": "β-Si3N4", "HSE06": 7.6, "DD-r²SCAN": 7.9, "r²SCAN": 8.0}]}]}